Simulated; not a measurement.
{"formula": "RaTi(AsO4)2", "space_group": "C2/m", "property": "effective masses", "method": {"name": "r²SCAN without spin–orbit coupling or phonons, as the bare bands' conductivity masses, averaged over each edge's carriers at 300 K", "program": "The DFT code and BoltzTraP2 26.3.1", "known_error": "In our tests against HSE06 with spin–orbit coupling, r²SCAN's mean masses were 8% off for the electrons of 12 semiconductors and 13% off for the holes of nine, which were mostly too light."}, "notes": ["A carrier's mass is the harmonic mean over directions.", "The distance to the next band is the least at one k-point, among the states within 0.1 eV of the edge.", "Values are capped at 50 mₑ. A heavier mass is only rough, and the interpolation's noise can make it far too light.", "Coordinates of k are in the reciprocal axes of the conventional cell.", "The remaining notes are on the crystal's structure and ground state.", "Nearly all the compounds of Ra from which the hull is built are copies of like elements' compounds, so a missing competing phase is likelier than usual.", "In a wide-gap oxide of Ti, V, Nb, Ta, Mo or W, the gap in r²SCAN is typically 0 to 15% below the measured edge of absorption, by our tests."], "values": {"electron_mass_mₑ": 1.7, "electron_masses_by_direction_mₑ": {"along b": 0.9, "along a": 1.7, "normal to the ab plane": "over 50"}, "electron_density_of_states_mass_mₑ": 2.7, "effective_density_of_conduction_states_at_300_K_per_cm3": 1.1e+20, "conduction_bottom_at": "zone-boundary point k = (1, 0, −0.5)", "distance_to_the_next_conduction_band_eV": 0.4, "hole_mass_mₑ": 2.7, "hole_masses_by_direction_mₑ": {"along b": 1.5, "at 13° from [10−1]": 2.5, "at 10° from [101]": 26}, "hole_density_of_states_mass_mₑ": 6.8, "effective_density_of_valence_states_at_300_K_per_cm3": 4.5e+20, "valence_top_at": "zone-boundary point k = (1, 0, 0)", "distance_to_the_next_valence_band_eV": 0.01}, "structure": {"cell": {"a": 8.46, "b": 5.445, "c": 8.013, "beta": 94.66}, "sites": [["Ra", "2a", 0, 0, 0], ["Ti", "2c", 0, 0, 0.5], ["As", "4i", 0.3699, 0, 0.7], ["O", "4i", 0.2239, 0, 0.5448], ["O", "4i", 0.3151, 0, 0.8946], ["O", "8j", 0.0148, 0.2483, 0.3228]], "relaxed_in": "r²SCAN", "starting_structure": "a guess, made by putting other elements into another crystal's structure, with its cell estimated from like compounds, by learned potentials and a fit to DFT's volumes"}, "ground_state": {"method": "r²SCAN", "program": "dft", "energy_above_hull_meV_per_atom": 0, "magnetic_order": "none"}, "notes_on_the_results": {"notes": ["Electrons, whose edge lies at the zone-boundary point k = (1, 0, −0.5): 0.90 mₑ along b, 1.69 along a and 65 normal to the ab plane, with a harmonic mean of 1.75. Their density-of-states mass, with all bands and valleys, is 2.74 mₑ. At the edge's own wavevector, the next band lies 0.48 eV higher. Among the states within 0.1 eV of the edge, that vertical distance falls to about 0.40 eV."]}, "run_times": {"this_property": ["r²SCAN single point with band energies (12 atoms, 48 k-points, bands at 82 k-points): 30 s on 4 vCPUs (Intel Xeon).", "r²SCAN single point with band energies, 4 runs (12 atoms, 48 k-points): from 15 s (bands at 320 k-points) to 20 s (bands at 265 k-points) on 16 vCPUs (Intel Xeon), summing to 74 s.", "BoltzTraP2, band interpolation and Boltzmann transport (12 atoms, 6 bands, 603 irreducible k-points): 7 s on 4 vCPUs (Intel Xeon).", "Together these used 22 vCPU-minutes."]}}